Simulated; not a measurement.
{"material": "amorphous Si₅₉Y₄₁ oxynitride with 29% N", "family": "silicate, aluminate and oxynitride glasses", "design": {"Al": 0, "Mg": 0, "Sr": 0, "La": 0, "Y": 41, "Sc": 0, "Ta": 0, "Ti": 0, "nitrogen": 29}, "nominal_atomic_percent": {"Si": 22.98, "Y": 15.97, "O": 43.35, "N": 17.71}, "method": "One small cell of this glass, which a learned potential quenched from the melt. r²SCAN in the DFT code relaxed the atoms without spin, in a cell whose volume the potential had set, and HSE06 was run on the result. A gap lies between a cell's highest filled and lowest empty levels at Γ, so tail and defect states count. The formation energy is from the elements' crystals and O₂ and N₂ molecules, with no correction. The quench is many orders of magnitude faster than any real melt's, and the glass has no hydrogen or pores, so a deposited film may be denser or lighter. This composition may crystallise, unmix or lose nitrogen when it is really melted.", "check_against_measurements": "None of these values has been checked against measurements.", "atoms_in_the_cell": {"N": 15, "O": 35, "Si": 19, "Y": 13}, "shows_crystalline_order": false, "formation_energy_ev_per_atom": -2.684, "r2scan_gap_ev": 3.307, "hse06_gap_ev": 4.2, "relaxation": {"converged": true, "steps": 8, "energy_change_ev": -0.159, "largest_force_left_ev_per_angstrom": 0.031}, "structure_from_the_learned_potential": {"cubic_cell_side_angstrom": 10.218, "positions_angstrom": {"N": [[4.242, 5.213, 6.125], [9.884, 10.195, 3.246], [5.176, 9.104, 0.31], [0.349, 1.56, 5.368], [0.529, 3.894, 2.712], [1.815, 1.654, 1.54], [0.575, 9.106, 5.843], [7.893, 8.752, 10.16], [2.633, 2.382, 9.222], [4.886, 8.514, 3.803], [7.231, 2.318, 6.546], [8.646, 7.722, 7.508], [8.149, 10.01, 5.241], [1.691, 3.999, 5.461], [7.162, 10.153, 7.893]], "O": [[4.111, 6.965, 1.586], [2.86, 4.13, 0.999], [9.99, 7.599, 1.386], [0.081, 3.262, 7.534], [7.309, 9.881, 2.285], [0.401, 3.711, 0.123], [7.349, 7.074, 1.99], [5.535, 0.235, 5.609], [8.365, 3.104, 9.406], [3.239, 8.563, 6.754], [2.573, 6.793, 3.789], [7.818, 5.043, 7.219], [6.51, 6.832, 5.82], [6.628, 4.371, 4.932], [4.561, 0.844, 8.473], [3.841, 3.262, 4.172], [6.311, 1.152, 0.463], [2.17, 5.028, 8.808], [2.134, 0.593, 7.367], [9.178, 1.219, 1.053], [6.198, 6.889, 8.414], [2.625, 9.186, 0.872], [2.947, 0.097, 4.862], [9.219, 4.001, 5.328], [8.414, 5.921, 10.189], [9.258, 7.084, 4.853], [7.875, 2.153, 3.09], [4.779, 4.156, 9.411], [5.164, 5.959, 3.659], [3.77, 2.615, 6.681], [3.631, 7.476, 9.226], [9.891, 9.888, 8.89], [0.683, 6.515, 6.875], [6.532, 4.108, 1.55], [4.603, 0.947, 3.046]], "Si": [[7.113, 0.62, 6.272], [9.793, 0.116, 4.964], [9.902, 7.674, 6.251], [3.274, 1.658, 7.878], [8.492, 7.342, 0.845], [4.544, 10.067, 4.29], [3.144, 3.967, 9.585], [4.05, 7.152, 3.274], [7.311, 6.637, 7.296], [0.31, 3.116, 5.934], [6.663, 9.768, 0.714], [1.428, 3.358, 1.392], [5.54, 5.607, 5.191], [2.161, 9.651, 6.2], [3.37, 3.831, 5.634], [8.439, 9.194, 8.549], [3.809, 8.144, 0.47], [7.749, 3.802, 6.029], [8.565, 0.792, 2.54]], "Y": [[1.919, 1.982, 3.77], [5.948, 5.786, 0.372], [6.492, 2.339, 8.787], [0.151, 1.82, 9.14], [9.95, 5.104, 8.675], [7.321, 8.192, 3.944], [5.804, 2.945, 3.193], [3.822, 0.935, 0.714], [2.85, 6.46, 7.376], [5.12, 8.952, 8.067], [0.729, 5.63, 4.05], [0.519, 9.659, 1.217], [8.665, 3.546, 1.348]]}}, "structure_relaxed_by_dft": {"cubic_cell_side_angstrom": 10.218, "positions_angstrom": {"N": [[4.252, 5.181, 6.144], [9.94, 0.032, 3.27], [5.172, 9.111, 0.361], [0.32, 1.568, 5.413], [0.584, 3.86, 2.726], [1.781, 1.635, 1.495], [0.593, 9.093, 5.849], [7.846, 8.764, 10.114], [2.592, 2.412, 9.187], [4.888, 8.535, 3.791], [7.261, 2.319, 6.532], [8.631, 7.748, 7.479], [8.157, 9.986, 5.217], [1.708, 3.979, 5.5], [7.119, 10.162, 7.837]], "O": [[4.113, 6.935, 1.607], [2.877, 4.095, 0.994], [9.986, 7.629, 1.252], [0.071, 3.295, 7.576], [7.345, 9.873, 2.289], [0.384, 3.731, 0.146], [7.372, 7.102, 1.97], [5.569, 0.321, 5.495], [8.338, 3.096, 9.426], [3.265, 8.554, 6.779], [2.587, 6.786, 3.806], [7.816, 5.044, 7.215], [6.5, 6.834, 5.827], [6.659, 4.382, 4.917], [4.509, 0.835, 8.513], [3.85, 3.249, 4.176], [6.325, 1.155, 0.442], [2.162, 5.064, 8.846], [2.131, 0.578, 7.354], [9.169, 1.201, 1.068], [6.197, 6.877, 8.412], [2.629, 9.159, 0.878], [2.948, 0.081, 4.851], [9.252, 4.005, 5.344], [8.362, 5.94, 10.159], [9.278, 7.074, 4.855], [7.874, 2.156, 3.088], [4.77, 4.171, 9.388], [5.189, 5.975, 3.678], [3.796, 2.578, 6.68], [3.667, 7.448, 9.27], [9.837, 9.933, 8.83], [0.694, 6.528, 6.91], [6.488, 4.113, 1.568], [4.57, 0.957, 2.992]], "Si": [[7.111, 0.631, 6.218], [9.81, 0.107, 4.99], [9.912, 7.667, 6.249], [3.245, 1.649, 7.873], [8.474, 7.372, 0.79], [4.532, 10.097, 4.253], [3.141, 3.972, 9.584], [4.064, 7.152, 3.295], [7.318, 6.638, 7.295], [0.321, 3.116, 5.986], [6.673, 9.783, 0.728], [1.437, 3.334, 1.375], [5.547, 5.592, 5.208], [2.186, 9.63, 6.198], [3.39, 3.793, 5.64], [8.401, 9.217, 8.523], [3.825, 8.13, 0.509], [7.776, 3.808, 6.023], [8.584, 0.794, 2.562]], "Y": [[1.835, 1.985, 3.756], [5.938, 5.783, 0.363], [6.482, 2.312, 8.762], [0.12, 1.825, 9.16], [9.983, 5.115, 8.716], [7.308, 8.178, 3.934], [5.797, 2.903, 3.204], [3.794, 0.928, 0.695], [2.863, 6.454, 7.388], [5.122, 8.956, 8.162], [0.773, 5.578, 4.082], [0.539, 9.686, 1.255], [8.639, 3.533, 1.358]]}}, "run_times": ["a learned potential's quench at 7 K/ps in LAMMPS, 4 melts to a run, 4 runs (398 atoms): 3,641 to 5,373 s each on 4 vCPUs (AMD EPYC, Intel Xeon).", "a learned potential's quench of 6 small cells in LAMMPS (82 atoms): 264 s on 4 vCPUs (AMD EPYC).", "r²SCAN relaxation, 6 runs (80 to 82 atoms): 18 to 67 s each on 16 vCPUs (AMD EPYC, Intel Xeon).", "r²SCAN single point, 6 runs (80 to 82 atoms): 5 to 12 s each on 16 vCPUs (AMD EPYC, Intel Xeon).", "HSE06 single point, 6 runs (80 to 82 atoms): 13 to 27 s each on 16 vCPUs (AMD EPYC, Intel Xeon)."]}